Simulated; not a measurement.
{"series": "Ta clusters on 4H-SiC(0001), with one H on each top Si atom", "what_changes": "the number of atoms", "about": "These values are gathered from the members' own records, and the series may have further members that aren't given here. A pair of members is compared in the methods that have both. The methods disagree on it if two put it in opposite orders, each by more than any stated margin, and it's otherwise too close to tell if one is within that margin. Signs are counted likewise. A percentage is null where the mean size is within the margin. Agreement between methods doesn't show that they're right.", "quantities": [{"quantity": "energy per atom over the bulk metal, in eV", "methods_and_checks": ["Slab DFT in our DFT code, on the lowest flat and heaped clusters that a search with learned potentials and DFT found. Each semilocal method relaxed those, and any hybrid's or VASP's values are single points. A positive binding is a gain. One that breaks or much stretches a bond of the slab counts as reacted, and is used only where no other was found, or where most clusters react. A cluster is heaped if an atom sits on top of others, or stands over 1.2 Å above one and clearly further from the slab, so an upright one counts. Any other is called flat, and can be tilted, puckered or even three-dimensional. Either may be a saddle. This method missed our own marks against measurements. In r²SCAN+rVV10, dimers' binding on metals had a median error of 47% (0.09 eV; always guessing the measured median gives 34%), too strong in 6 of 14, with the right sign in 10 of 11 changes over 0.1 eV. Lone atoms' binding, nearly all on metals, had a median error of 26% (0.53 eV; always guessing the measured median gives 15%), too strong in 21 of 26, with the right sign in 48 of 62 changes over 0.1 eV. Whether the flat cluster of six is the lower gave the observed wetting in 50 of 59 pairs, and wrongly said 'wets' in 9 and 'does not wet' in 0, while guessing that metals alone are wetted gets 50. No nitride, silica or passivated face was among these. The search can miss a form's lowest cluster, and the slab, its mesh or a sheet's cell can be too small. A search of twice the effort from another seed, on 25 random pairs whose surface mostly stays intact, ended over 0.1 eV lower for 8 of 129 structures and as much higher for 1 (by at most 1.2 eV, or 11% of that one's binding against free atoms). It found 6 forms that the first hadn't, and missed 3. With a denser mesh (and a metal one layer thicker) or a wider sheet, the binding per atom of 12 clusters of four against free atoms moved by at most 0.09 eV (2%). Heaped less flat moved by at most 0.11 eV (10% of its mean size), but for one case whose new search missed the lowest heap, by 2.0 eV."], "members": [{"member": "2 atoms", "note": "The surface reacts, and a lower structure may well have been missed.", "r²SCAN+rVV10": 3.39, "PBEsol": 3.1, "rev-vdW-DF2": 3.23}, {"member": "3 atoms", "note": "The surface reacts, and a lower structure may well have been missed.", "r²SCAN+rVV10": 2.66, "PBEsol": 2.46, "rev-vdW-DF2": 2.6}], "agreement": {"margin": 0.04, "all methods": {"on_each_member's_sign": {"agree": 2, "disagree": 0}, "on_each_pair's_order": {"agree": 1, "disagree": 0}}, "PBEsol against r²SCAN+rVV10": {"on_each_member's_sign": {"agree": 2, "disagree": 0}, "on_each_pair's_order": {"agree": 1, "disagree": 0}, "mean_difference": -0.245, "mean_absolute_difference_as_percent_of_the_mean_size": 8.1, "mean_absolute_difference_in_changes_between_members_as_percent_of_their_mean_size": 12.3}, "rev-vdW-DF2 against r²SCAN+rVV10": {"on_each_member's_sign": {"agree": 2, "disagree": 0}, "on_each_pair's_order": {"agree": 1, "disagree": 0}, "mean_difference": -0.11, "mean_absolute_difference_as_percent_of_the_mean_size": 3.6, "mean_absolute_difference_in_changes_between_members_as_percent_of_their_mean_size": 13.7}}}]}